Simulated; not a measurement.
{"formula": "PdPtSi2", "space_group": "P2_1/m", "property": "orbital make-up of the electronic states", "method": {"name": "r²SCAN, with Löwdin's projections of the states", "program": "our DFT code", "known_error": "In our tests on 61 crystals, our DFT code and VASP agreed within 0.05 eV on a centre and 1 point on a share nine times in ten, but another choice of orbitals often changes a share by 10 to 60% of itself, and typically moves a centre by 0.1 eV, or by 0.3 for an early metal's d and 0.7 for a metal's p."}, "notes": ["Our DFT code projects the states on free atoms' orbitals, made orthogonal by Löwdin's method, and our own script averages over energy, so counts and shares are approximate.", "A shell's centre is the mean energy of the middle 80% of its filled states, over all its element's atoms, and its marks are the means around their 10% and 90% points. Its count includes its share of the bonds, so a formally empty shell has one too.", "Energies are from the Fermi level, and states are counted down to −12 eV, or −17 for Si 3p. A shell may have gaps between its marks, so its centre is a mean and needn't be a level. Weight in a distant band can pull a mark far out, and the centre too.", "Densities of states are of both spins, and are converged to about 5%, except beside narrow peaks and in dips. Those at the Fermi level are averaged over about 0.1 eV, so beside a steep edge they take in its tail.", "The rest of the states lies in shells that aren't named, such as most elements' outer s, or in no orbital, as between the atoms. Most metals' empty p shells aren't projected on, so their neighbours' counts and shares take in part of that weight.", "These states are calculated without spin–orbit coupling, which would split Pt 5d."], "structure": {"cell": {"a": 5.581, "b": 3.557, "c": 6.019, "beta": 89.82}, "sites": [["Pd", "2e", 0.0013, 0.25, 0.1906], ["Pt", "2e", 0.5005, 0.25, 0.3045], ["Si", "2e", 0.3239, 0.25, 0.9202], ["Si", "2e", 0.8192, 0.25, 0.578]], "relaxed_in": "r²SCAN", "starting_structure": "a guess, made by putting other elements into another crystal's structure, and relaxing or resizing it with learned potentials"}, "values": {"filled_shells": {"Pd 4d": {"electrons_per_atom": 9.2, "centre_eV": -4.67, "lower_mark_eV": -6.9, "upper_mark_eV": -2.7}, "Pt 5d": {"electrons_per_atom": 8.9, "centre_eV": -5.09, "lower_mark_eV": -7.6, "upper_mark_eV": -2.8}, "Si 3p": {"electrons_per_atom": 2.7, "centre_eV": -4.88, "lower_mark_eV": -8.8, "upper_mark_eV": -1.4}}, "states_at_the_fermi_level_per_eV_per_atom": 0.24, "mean_states_per_eV_per_atom_in_ranges_from_the_fermi_level": {"−1.5 to 0 eV": 0.22, "−0.3 to 0 eV": 0.22, "0 to 0.3 eV": 0.27, "0 to 1.5 eV": 0.32}, "shares_at_the_fermi_level_percent": {"Si 3p": 43, "Pd 4d": 18, "Pt 5d": 18, "the rest": 21}, "states_at_the_fermi_level_per_eV_per_atom_of_its_element": {"Pd 4d": 0.17, "Pt 5d": 0.17, "Si 3p": 0.2}}, "ground_state": {"method": "r²SCAN", "program": "our DFT code", "energy_above_hull_meV_per_atom": 0, "magnetic_order": "none"}, "notes_on_the_results": {"notes": ["Within 1.5 eV of the Fermi level the density of states, per eV and atom and averaged over about 0.1 eV, is highest (0.37) at the upper end of that range. Within 1.5 eV of the Fermi level it is lowest (0.20) at −0.40 eV."]}, "run_times": {"this_property": ["Our DFT code, r²SCAN single point with density of states (8 atoms, 420 k-points, 2,376-point k-mesh for the density of states): 25 s on 16 vCPUs (AMD EPYC)."]}}